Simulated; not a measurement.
{"formula": "Fe4P6ON12", "space_group": "I-43m", "property": "a calculation that gave no result", "of": {"calculation": "magnetocrystalline anisotropy", "settings": {"functional": "r2SCAN", "self-consistent": false}}, "method": {"name": "magnetocrystalline anisotropy, for the crystal as relaxed in r²SCAN", "program": "dft"}, "notes": ["The remaining notes are on the crystal's structure and ground state.", "r²SCAN can choose the wrong magnetic order, or give one to a crystal that really has none."], "caution": "The crystal's structure or ground state is in some doubt; see the notes after the results.", "structure": {"cell": {"a": 8.055}, "sites": [["Fe", "8c", 0.1458, 0.1458, 0.1458], ["P", "12d", 0.25, 0.5, 0], ["O", "2a", 0, 0, 0], ["N", "24g", 0.1381, 0.1381, 0.4028]], "relaxed_in": "r²SCAN", "starting_structure": "a guess, made by putting other elements into another crystal's structure, and relaxing or resizing it with learned potentials"}, "ground_state": {"method": "r²SCAN", "program": "dft", "energy_above_hull_meV_per_atom": 0, "magnetic_order": "ferrimagnetic"}, "notes_on_the_results": {"notes": ["The anisotropy is not settled, since the spins' response to spin–orbit coupling comes out unstable. An unstable response may be the method's fault, or the calculated collinear order may be no minimum.", "The remaining notes are on the crystal's structure and ground state.", "Its opposed Fe moments are equal, as in an antiferromagnet, and it counts as ferrimagnetic only because the cell that was calculated lacks the symmetry that relates their sites in the structure that is given.", "A distortion to a lower symmetry strains the crystal by up to 0.2% and shifts atoms by up to 0.05 Å, which is averaged out in the structure that is given.", "Without a U, the gap in r²SCAN of a compound with moments on an open d shell can be several times too narrow."]}, "run_times": {"this_calculation": ["r²SCAN single point with force-theorem magnetic anisotropy, stopped by an error, 3 runs (23 atoms, 60 k-points, spin-polarised): 1.7 to 3.1 min each on 16 vCPUs (AMD EPYC), summing to 7.8 min."]}}